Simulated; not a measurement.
{"formula": "Sr3GdSb3", "space_group": "Cc", "property": "Bader charges", "method": {"name": "r²SCAN+rVV10, with Bader's analysis of the density", "program": "our DFT code", "known_error": "In our tests on over 100 crystals, our DFT code's and VASP's mean charges of an element differed by 0.01 e in the median, and by about 0.3 e at most, in perchlorates, where our DFT code's match a calculation with all the electrons."}, "notes": ["A Bader charge is not an oxidation state: in a salt it's usually smaller, and in an alloy it also counts how the atoms share the space.", "Our own script averages the atoms' charges, and gives any maximum of the density on a bond between two like atoms of a non-metal or metalloid to those atoms.", "The values leave out spin–orbit coupling.", "The remaining notes are on the crystal's structure and ground state.", "Without spin–orbit coupling, a narrow gap in r²SCAN+rVV10 of a compound of Sb, Te, Hg or Tl can be too wide as well as too narrow.", "With spin–orbit coupling a gap in r²SCAN+rVV10 is usually too narrow, so it needn't be nearer the real one than the gap without.", "r²SCAN+rVV10 can choose the wrong magnetic order, or give one to a crystal that really has none."], "structure": {"cell": {"a": 9.779, "b": 13.711, "c": 8.469, "beta": 124.89}, "sites": [["Sr", "4a", 0, 0.0005, 0], ["Sr", "4a", 0.1027, 0.2484, 0.2142], ["Sr", "4a", 0.3127, 0.181, 0.8472], ["Gd", "4a", 0.0655, 0.429, 0.8516], ["Sb", "4a", 0.2353, 0.3851, 0.6016], ["Sb", "4a", 0.3259, 0.0585, 0.4872], ["Sb", "4a", 0.4267, 0.3091, 0.2232]], "relaxed_in": "r²SCAN+rVV10", "starting_structure": "a guess, made by putting other elements into another crystal's structure, and relaxing or resizing it with learned potentials"}, "values": {"mean_charges_e": {"Sr": 1.36, "Gd": 1.59, "Sb": -1.89}, "mean_basin_volumes_Å3": {"Sr": 20.9, "Gd": 21.4, "Sb": 49.6}}, "ground_state": {"method": "r²SCAN+rVV10", "program": "our DFT code", "energy_above_hull_meV_per_atom": 0, "magnetic_order": "antiferromagnetic"}, "run_times": {"this_property": ["Our DFT code, r²SCAN+rVV10 single point with Bader charges (14 atoms, 90 k-points, spin-polarised): 3.2 min on 16 vCPUs (Intel Xeon)."]}}